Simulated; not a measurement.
{"material": "Fm-3m Rb₂S(110) on F-43m ZnSe(110)", "family": "junctions of semiconductors and insulators", "design": {"substrate": "ZnSe", "film": "Rb2S", "fit": 1}, "method": "One abrupt interface between two stoichiometric slabs in vacuum, at 0 K, with the film strained to the substrate. Indices are on the axes of each space group's standard setting. Each crystal was relaxed beforehand in r²SCAN+rVV10 in VASP. The learned potential PET-MAD ranked its faces and endings, and with D3 chose the arrangement, and but for magnetic metals and some other magnets set the film's thinning and inner displacements and each slab's far face, which DFT holds as they are. r²SCAN+rVV10 in our DFT code (PAW, 480 eV, dipole correction) relaxed up to 6 Å on each side of the interface, and the same atoms of each slab alone, for up to three pairs of endings. The values are those of the pair with the highest work of separation less the cost of its two cuts, which is the potential's less what the bare slabs gain in DFT. Band edges are those of the unstrained bulk crystals in HSE06, plus any spin–orbit shift from r²SCAN in VASP, lined up by the atoms' potentials in each slab's middle, and followed to the interface along any field there.", "check_against_measurements": {"summary": "The valence offsets were compared with published measurements on 103 pairs, whatever face was measured, and the conduction offsets on 40, many of them derived from measured gaps. They were 0.91 and 0.93 eV off (root mean square). Half of the valence offsets were within 0.38 eV, but 19 missed by over 1 eV, and the worst by 3.9 eV. Sorted afterwards, those with a face that is said to be made neutral by a partly filled plane, or with a warning of a field, did no better than predicting no change, and those with a gap of over 6 eV were about 1.2 eV off. The work and the dipole are unchecked. About a fifth of the library was added after this comparison: most of its magnets, ordered alloys and semimetals, every crystal of over 24 atoms, and those with Pr, Nd or a noble gas.", "properties": {"valence offset": {"bar": "missed, with a mean error in a change of 0.92 eV, against a bar of 0.35 and 1.76 for predicting no change", "least_change_taken_as_resolved": "0.95 eV"}, "conduction offset": {"bar": "missed, with a mean error in a change of 0.70 eV, against a bar of 0.35 and 1.42 for predicting no change", "least_change_taken_as_resolved": "0.95 eV"}}}, "known_limit": "Our DFT code often warns that a k-mesh, which is shifted off Γ, lacks the crystal's symmetry. For 107 bulk crystals with that warning, the HSE06 gaps were within 0.1 eV of VASP's. Its effect on the slabs is untested.", "warnings": ["Nothing tests how far the two crystals would react in time, or whether this interface could be grown. Other faces, endings or oxygen contents can give very different values."], "caution": "Some of these results are doubtful; see the notes after them.", "substrate": {"formula": "ZnSe", "space_group": "F-43m", "lattice_lengths_A": [5.645, 5.645, 5.645], "face": "(110)", "cells_in_the_ending": 1, "outer_planes_before_relaxing": "ZnSe, ZnSe at 2.0 Å", "on_the_relaxed_bare_face": "each element's outermost atom lies at a depth of 0.0 Å for Se and 0.6 Å for Zn", "hse06_gap_eV": 2.34, "r2scan_rvv10_gap_without_spin_orbit_coupling_eV": 1.87, "spin_orbit_coupling_included": true, "bare_ionisation_energy_eV": 6.18, "bare_electron_affinity_eV": 3.84}, "film": {"formula": "Rb2S", "space_group": "Fm-3m", "lattice_lengths_A": [7.717, 7.717, 7.717], "face": "(110)", "cells_in_the_ending": 1, "outer_planes_before_relaxing": "Rb₂S, Rb₂S at 2.7 Å", "on_the_relaxed_bare_face": "each element's outermost atom lies at a depth of 0.0 Å for Rb and 0.2 Å for S", "note": "The lattice lengths are the unstrained crystal's, and the bare levels the strained film's.", "hse06_gap_eV": 2.96, "r2scan_rvv10_gap_without_spin_orbit_coupling_eV": 2.27, "spin_orbit_coupling_included": true, "bare_ionisation_energy_eV": 4.13, "bare_electron_affinity_eV": 1.17}, "fit": "1 cell of Rb₂S(110) on 2 of ZnSe(110), with [1-10] along [001], in 45.1 Å² and 61 atoms; the film is strained by +3.5% and +3.5% in the plane and −2.8% along its normal", "values": {"valence_offset_eV": -0.49, "conduction_offset_eV": 0.13, "work_of_separation_J_per_m2": 0.69, "shortest_distance_across_A": 2.26, "interface_dipole_eV": -2.53, "alignment": "between types I and II, as the two conduction edges are nearly level"}, "standard_errors": {}, "definitions": {"valence_offset_eV": "The film's valence edge less the substrate's.", "conduction_offset_eV": "The film's conduction edge less the substrate's.", "work_of_separation_J_per_m2": "The energy to part the interface into two relaxed slabs, with the film still strained.", "shortest_distance_across_A": "The shortest distance between an atom of the substrate and one of the film.", "interface_dipole_eV": "How far joining raises the film's levels against the substrate's, from where a common vacuum level puts them."}, "search": ["the learned potential PET-MAD, with D3's dispersion, relaxed 32 placings, and has a work of separation of 0.76 J/m² for this one", "ZnSe ends, before relaxing and in one cell of its face, in ZnSe, ZnSe at 2.0 Å", "Rb₂S ends, before relaxing and in one cell of its face, in Rb₂S, Rb₂S at 2.7 Å"], "other_endings": [], "bonding": "shortest distance across 2.26 Å (S–Zn, the film's atom first); contacts within 1.17 times their covalent radii and 0.7 Å of both atoms' shortest: S–Zn 2.2 per nm² at 2.26 Å, Rb–Se 8.9 per nm² at 3.23–3.85 Å, Rb–Zn 2.2 per nm² at 3.47 Å", "structure": {"cell_A": [[0.0, 5.645, 0.0], [-7.983, 0.0, 0.0], [0.0, 0.0, 50.4]], "symbols": "Zn Se Zn Se Zn Se Zn Se Zn Se Zn Se Zn Se Zn Se Zn Se Zn Se Zn Se Zn Se Zn Se Zn Se Zn Se Zn Se Zn Se Zn Se Zn Se Zn Se Rb Rb S Rb Rb S Rb Rb S Rb Rb S Rb Rb S Rb Rb S Rb Rb S", "substrate_atoms": 40, "positions_from_the_learned_potential_A": [[-2.0, 3.24, 7.73], [-0.0, 4.36, 7.1], [-3.99, 5.63, 9.17], [-2.0, 1.41, 9.27], [-1.99, 2.83, 11.27], [-3.99, 4.25, 11.23], [-3.99, 0.0, 13.24], [-2.0, 1.41, 13.24], [-2.0, 2.82, 15.23], [-3.99, 4.23, 15.23], [-3.99, 0.0, 17.23], [-2.0, 1.41, 17.23], [-2.0, 2.82, 19.23], [-3.99, 4.23, 19.23], [-4.0, 0.01, 21.18], [-1.99, 1.4, 21.21], [-1.92, 2.82, 23.19], [-4.0, 4.17, 23.14], [-3.95, 0.46, 24.51], [-1.98, 1.51, 25.22], [-5.99, 3.24, 7.73], [-3.99, 4.36, 7.1], [-7.98, 5.63, 9.17], [-5.99, 1.41, 9.27], [-5.99, 2.83, 11.27], [-7.98, 4.25, 11.23], [0.0, 0.0, 13.24], [-5.99, 1.41, 13.24], [-5.99, 2.82, 15.23], [0.0, 4.23, 15.23], [0.0, 0.0, 17.23], [-5.99, 1.41, 17.23], [-5.99, 2.82, 19.23], [0.0, 4.23, 19.23], [-7.98, 5.63, 21.24], [-6.0, 1.42, 21.23], [-6.08, 2.79, 23.26], [-7.98, 4.29, 23.31], [-0.08, 5.56, 25.45], [-5.98, 1.4, 25.26], [-6.69, 2.63, 43.29], [-2.34, 2.63, 43.3], [-0.52, 5.45, 43.05], [-2.58, 5.45, 40.56], [-6.43, 5.45, 40.57], [-4.51, 2.63, 40.73], [-6.53, 2.63, 37.97], [-2.48, 2.63, 37.97], [-0.51, 5.45, 37.97], [-2.54, 5.45, 35.32], [-6.47, 5.45, 35.32], [-4.5, 2.62, 35.32], [-6.53, 2.63, 32.67], [-2.48, 2.63, 32.67], [-0.51, 5.45, 32.67], [-2.55, 5.53, 29.97], [-6.32, 5.31, 30.16], [-4.52, 2.6, 30.06], [-7.32, 2.18, 28.09], [-3.71, 3.66, 26.93], [-0.48, 4.93, 27.58]], "relaxed_positions_A": [[-2.0, 3.24, 7.73], [-0.0, 4.36, 7.1], [-3.99, 5.63, 9.17], [-2.0, 1.41, 9.27], [-1.99, 2.83, 11.27], [-3.99, 4.25, 11.23], [-3.99, 0.0, 13.24], [-2.0, 1.41, 13.24], [-2.0, 2.82, 15.23], [-3.99, 4.23, 15.23], [-3.99, 0.0, 17.23], [-2.0, 1.41, 17.23], [-2.0, 2.82, 19.23], [-3.99, 4.23, 19.23], [-4.0, 0.02, 21.18], [-1.99, 1.4, 21.21], [-1.92, 2.82, 23.2], [-4.0, 4.17, 23.14], [-3.96, 0.48, 24.5], [-1.98, 1.51, 25.22], [-5.99, 3.24, 7.73], [-3.99, 4.36, 7.1], [-7.98, 5.63, 9.17], [-5.99, 1.41, 9.27], [-5.99, 2.83, 11.27], [-7.98, 4.25, 11.23], [0.0, 0.0, 13.24], [-5.99, 1.41, 13.24], [-5.99, 2.82, 15.23], [0.0, 4.23, 15.23], [0.0, 0.0, 17.23], [-5.99, 1.41, 17.23], [-5.99, 2.82, 19.23], [0.0, 4.23, 19.23], [-7.98, 5.63, 21.25], [-6.0, 1.42, 21.23], [-6.08, 2.79, 23.27], [-7.98, 4.29, 23.31], [-0.08, 5.56, 25.46], [-5.98, 1.4, 25.26], [-6.69, 2.63, 43.32], [-2.35, 2.63, 43.32], [-0.53, 5.45, 43.08], [-2.59, 5.45, 40.59], [-6.44, 5.45, 40.59], [-4.52, 2.63, 40.76], [-6.54, 2.63, 37.99], [-2.48, 2.63, 37.99], [-0.52, 5.44, 38.0], [-2.55, 5.45, 35.34], [-6.48, 5.45, 35.34], [-4.51, 2.62, 35.34], [-6.54, 2.63, 32.69], [-2.48, 2.63, 32.69], [-0.52, 5.44, 32.69], [-2.53, 5.52, 30.0], [-6.32, 5.32, 30.17], [-4.53, 2.6, 30.07], [-7.31, 2.2, 28.09], [-3.69, 3.69, 26.95], [-0.48, 4.94, 27.59]], "largest_force_eV_per_A": 0.017}, "notes_on_the_results": {"warnings": ["The joined cell has rearranged, moving an atom of Rb in Rb₂S by 1.7 Å, and another search could end elsewhere."]}, "run_times": ["structure search with the learned potential PET-MAD and D3 (61 atoms): 123 s on 16 vCPUs (AMD EPYC).", "r²SCAN+rVV10 potentials and edges of a bulk crystal in our DFT code, 2 runs (2 to 3 atoms): 4 to 5 s each on 16 vCPUs (AMD EPYC, Intel Xeon).", "HSE06 band edges of a bulk crystal in our DFT code, 2 runs (2 to 3 atoms): 5 to 6 s each on 16 vCPUs (AMD EPYC).", "r²SCAN+rVV10 relaxation of a slab in our DFT code, 3 runs (21 to 61 atoms): 21 to 88 s each on 16 vCPUs (Intel Xeon).", "r²SCAN+rVV10 single point of a slab in our DFT code, 3 runs (21 to 61 atoms): 19 to 80 s each on 16 vCPUs (Intel Xeon)."]}